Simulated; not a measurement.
{"formula": "Zr3PoCl7", "space_group": "P1", "property": "Bader charges", "method": {"name": "r²SCAN+rVV10, with Bader's analysis of the density", "program": "our DFT code", "known_error": "In our tests on over 100 crystals, our DFT code's and VASP's mean charges of an element differed by 0.01 e in the median, and by about 0.3 e at most, in perchlorates, where our DFT code's match a calculation with all the electrons."}, "notes": ["Sites are numbered by element in the order of the structure's list, and are given only where an element's atoms differ by 0.05 e or more.", "A Bader charge is not an oxidation state: in a salt it's usually smaller, and in an alloy it also counts how the atoms share the space.", "Our own script averages the atoms' charges, and gives any maximum of the density on a bond between two like atoms of a non-metal or metalloid to those atoms.", "The values leave out spin–orbit coupling.", "The remaining notes are on the crystal's structure and ground state.", "Nearly all the compounds of Po from which the hull is built are copies of like elements' compounds, so a missing competing phase is likelier than usual.", "Without a U, the gap in r²SCAN+rVV10 of a compound with moments on an open d shell can be several times too narrow.", "r²SCAN+rVV10 can choose the wrong magnetic order, or give one to a crystal that really has none."], "values": {"mean_charges_e": {"Zr": 1.84, "Po": -0.65, "Cl": -0.7}, "charges_of_unlike_sites_e": {"Zr1": 1.86, "Zr2": 1.86, "Zr3": 1.8}, "mean_basin_volumes_Å3": {"Zr": 14.3, "Po": 44.4, "Cl": 30.0}}, "structure": {"cell": {"a": 6.835, "b": 7.227, "c": 7.234, "alpha": 61.1, "beta": 88.53, "gamma": 88.69}, "sites": [["Zr", "1a", 0, 0, 0], ["Zr", "1a", 0.0004, 0.4542, 0.5444], ["Zr", "1a", 0.9914, 0.444, 0.9912], ["Po", "1a", 0.3264, 0.2872, 0.8289], ["Cl", "1a", 0.1876, 0.801, 0.3448], ["Cl", "1a", 0.1904, 0.3072, 0.3296], ["Cl", "1a", 0.1898, 0.7844, 0.8539], ["Cl", "1a", 0.7611, 0.1359, 0.1802], ["Cl", "1a", 0.7638, 0.6344, 0.6821], ["Cl", "1a", 0.7839, 0.6366, 0.1829], ["Cl", "1a", 0.789, 0.1299, 0.6764]], "relaxed_in": "r²SCAN+rVV10", "starting_structure": "a guess, made by putting other elements into another crystal's structure, with its cell estimated from like compounds, by learned potentials and a fit to DFT's volumes"}, "ground_state": {"method": "r²SCAN+rVV10", "program": "our DFT code", "energy_above_hull_meV_per_atom": 14, "magnetic_order": "antiferromagnetic"}, "notes_on_the_results": {"notes": ["The basins leave out 5% of the cell, where the density is under 0.001 electrons per bohr³.", "The remaining notes are on the crystal's structure and ground state.", "The crystal's structure is within 0.1 Å of space group Cm.", "The crystal's relaxation began in space group P3m1 with 11 atoms in the primitive cell, and didn't keep that symmetry."]}, "run_times": {"this_property": ["Our DFT code, r²SCAN+rVV10 single point with Bader charges (22 atoms, 72 k-points, spin-polarised): 1.8 min on 16 vCPUs (AMD EPYC)."]}}